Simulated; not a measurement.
{"property": "binding of a point defect to a dislocation", "host": "W", "host_structure": "bcc", "dislocation": "1/2⟨111⟩ 71° mixed dislocation", "burgers_vector": "1/2⟨111⟩, 2.73 Å long", "line": "⟨111⟩", "glide_plane": "{110}", "defect": "Si in place of W", "series": ["Substitutes for W, and its vacancy, at the 1/2⟨111⟩ 71° mixed dislocation in W, by defect", "Si in place of W at the dislocations of W, by dislocation", "Substitutional Si at the 1/2⟨111⟩ 71° mixed dislocation in bcc elements, by host"], "definition": "The defect's energy in the perfect crystal less that at its best place found at the core, each over the same cell without it, so that a positive value means attraction. The defect is defined by the atoms added and removed, and may take any shape.", "cell": "A periodic cell of 609 atoms, 8.2 Å long along the line, has two straight dislocations of opposite sign. Each lies 22 Å from the nearest other, and the cell was strained to cancel its mean normal stresses across the line, which leaves shear stresses of up to 0.9 GPa. One dislocation takes the defect.", "method": "Plane-wave PAW DFT in our DFT code, at 0 K, with no vibrations or spin–orbit coupling. Every run has a cutoff of 330 eV (the middle of its fade, and below the program's default for many elements), with our DFT code's larger frozen core for W, and Gaussian smearing of 0.25 eV. PBEsol relaxed the structures, at its own lattice. The values in r²SCAN and RPBE are single points on those, scaled to each one's own volume. Each supercell's energy follows our DFT code's search for lower electronic states, magnetic ones included. The reference is a perfect supercell of 216 atoms with the same length along the line. Forces are under 0.02 eV/Å, with the atoms over 11 Å across the line from the defect held, on a 1×1×2 k-mesh that is shifted by a quarter step. Half-shifted meshes of 2×2×8 and 3×3×8 in the two cells, run from the same moments with no new search, change PBEsol's binding by -0.03 eV, which is added to each method's value. They also decide between places within 0.08 eV.", "search": "At the core the learned potential PET-MAD made 31 relaxations, from unlike sites and from random leaps. DFT relaxed 5 structures: the lowest of those and some sites picked for their strain or bonding. The perfect crystal was searched likewise, with 1 in DFT.", "known_errors": "This kind of calculation narrowly missed its check against measurements. r²SCAN gave 9 of 13 bindings within a factor of 1.5 (median error 18%), while H in Al, N in Fe, O in Ta and Ag in Al were 36 to 70% too weak. Differences between like cases had 13 of 16 signs right, but a median error of 53%, where 50% was allowed. That covers only the hosts Al, Fe, Ni, Cu, Ag, Ta and W. In a test with embedded-atom potentials, this cell bound a vacancy 9% more strongly in W and 9% more strongly in Fe than a cell over twice as wide. In 5 DFT repeats, a line at least half as long again changed the binding by 0.015 eV (3%) on average. In 11 random cases, a search twice as wide and from another seed changed none by over 0.03 eV (3%). On nine bindings in Al, Cu, Mo and W, eight of them in smaller cells, r²SCAN in VASP differed by 0.012 eV (2%) on average, and by at most 0.035 eV (9%). On 27 in Al, Nb and Ta it differed by 0.029 eV (4%) on average, and most for Fe, whose moments differed too: by 0.12 eV (14%) in Ta, and by 0.23 eV in Nb, where our DFT code found no binding. In 58 tests of r²SCAN, PBEsol and RPBE on small cells, these settings gave forces within 0.5% of those at 600 eV with the default cores.", "binding_energy_eV": {"PBEsol": 1.38, "r²SCAN": 1.49, "RPBE": 1.36}, "agreement": "All find attraction. They span 0.13 eV, or 9% of their mean size.", "by_place": {"about": "PBEsol's binding at each unlike place that it relaxed, on the relaxations' mesh, plus the finer meshes' change of the best place's binding. So the other rows can be 0.1 eV off.", "columns": ["x from the core's middle (Å)", "y", "the clean site's volume (% over the crystal's)", "nearest atoms", "binding (eV)"], "rows": [[-1.2, -0.5, -3.1, "11 W at 2.44–3.03 Å", 1.38], [1.2, -0.5, -2.9, "11 W at 2.44–3.04 Å", 1.37], [-1.6, 1.9, 13.0, "10 W at 2.62–3.22 Å", 0.62], [0.0, -2.8, -5.1, "14 W at 2.59–3.11 Å", 0.45], [-16.2, 0.2, -0.1, "14 W at 2.72–3.14 Å", 0.05, "between the dislocations"]]}, "structures_in_PBEsol": {"about": "Of the main states. Atoms are given in Å from the guest, with z along the line, and at the core y normal to {110}. The crystal's nearest neighbours are 2.73 Å apart. A Löwdin charge depends on its basis, and suits only a comparison of the two places.", "clean_core": {"atoms_unlike_the_crystal's_by_common_neighbour_analysis_in_2.73_ang_of_line": {"other": 4}}, "at_the_core": {"ang_from_the_core's_middle": 1.3, "side": "the extra half-plane's (compressed)", "clean_site's_Voronoi_volume_percent_over_the_crystal's": -3.1, "nearest_atoms": "11 W at 2.44–3.03 Å", "ang_off_its_site": 0.07, "host_atoms_that_moved_over_0.3_bonds": 0, "Lowdin_charge_e": -0.26, "moment_added_to_the_cell_muB": 0.0, "atoms": ["Si 0.00 0.00 0.00", "W 2.26 0.10 0.92", "W -2.31 0.21 -0.79", "W 1.18 -2.21 -0.87", "W -1.27 -2.14 0.99", "W -0.36 2.37 1.24", "W 0.00 0.02 -2.71", "W 0.01 0.03 2.76", "W -0.37 2.37 -1.46", "W 2.28 0.07 -1.77", "W -1.27 -2.14 -1.73", "W -2.33 0.19 1.92", "W 1.17 -2.20 1.85", "W 2.87 2.46 -0.25", "W -3.16 2.53 0.27"]}, "in_the_perfect_crystal": {"nearest_atoms": "14 W at 2.73–3.13 Å", "ang_off_its_site": 0.0, "host_atoms_that_moved_over_0.3_bonds": 0, "Lowdin_charge_e": -0.27, "moment_added_to_the_cell_muB": 0.0, "atoms": ["Si 0.00 0.00 0.00", "W -2.57 0.00 -0.91", "W 2.57 0.00 0.91", "W -1.29 -2.23 0.92", "W 1.29 -2.23 -0.91", "W 1.29 2.23 -0.92", "W -1.29 2.23 0.91", "W 0.00 0.00 -2.74", "W 0.00 0.00 2.74", "W -1.28 -2.21 -1.81", "W 1.28 -2.21 1.81", "W -1.28 2.21 -1.81", "W 1.28 2.21 1.81", "W 2.55 0.00 -1.81", "W -2.55 0.00 1.81"]}}, "run_times": ["PBEsol relaxation of the host alone in the dipole's cell, with a search for lower electronic states, in our DFT code (609 atoms): 134 s on one H200.", "a search of a defect's sites and shapes, with the learned potential PET-MAD, 2 runs (216 to 609 atoms): 76 to 161 s each on 16 vCPUs (AMD EPYC).", "PBEsol relaxation of the defect in the dipole's cell, with a search for lower electronic states, in our DFT code, 5 runs (609 atoms): 118 to 129 s each on one H100.", "PBEsol single point of the host alone in the dipole's cell, on a finer mesh, in our DFT code (609 atoms): 82 s on one H100.", "PBEsol single point of the defect in the dipole's cell, on a finer mesh, in our DFT code, 2 runs (609 atoms): 86 s each on one H100.", "r²SCAN single point of the defect in the dipole's cell, with a search for lower electronic states, in our DFT code (609 atoms): 181 s on one H100.", "r²SCAN single point of the host alone in the dipole's cell, with a search for lower electronic states, in our DFT code (609 atoms): 190 s on one H200.", "RPBE single point of the defect in the dipole's cell, with a search for lower electronic states, in our DFT code (609 atoms): 103 s on one H100.", "RPBE single point of the host alone in the dipole's cell, with a search for lower electronic states, in our DFT code (609 atoms): 99 s on one H100.", "PBEsol relaxation of the host alone in the perfect supercell, with a search for lower electronic states, in our DFT code (216 atoms): 1,036 s on 8 vCPUs (AMD EPYC).", "PBEsol relaxation of the defect in the perfect supercell, with a search for lower electronic states, in our DFT code (216 atoms): 1,152 s on 8 vCPUs (AMD EPYC).", "PBEsol single point of the host alone in the perfect supercell, on a finer mesh, in our DFT code (216 atoms): 25 s on one H200.", "PBEsol single point of the defect in the perfect supercell, on a finer mesh, in our DFT code (216 atoms): 26 s on one H200.", "r²SCAN single point of the defect in the perfect supercell, with a search for lower electronic states, in our DFT code (216 atoms): 1,781 s on 8 vCPUs (AMD EPYC).", "r²SCAN single point of the host alone in the perfect supercell, with a search for lower electronic states, in our DFT code (216 atoms): 1,299 s on 8 vCPUs (AMD EPYC).", "RPBE single point of the defect in the perfect supercell, with a search for lower electronic states, in our DFT code (216 atoms): 989 s on 8 vCPUs (AMD EPYC).", "RPBE single point of the host alone in the perfect supercell, with a search for lower electronic states, in our DFT code (216 atoms): 767 s on 8 vCPUs (AMD EPYC)."]}